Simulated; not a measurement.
{"formula": "Rb5PaO5", "space_group": "C2/c", "property": "Bader charges", "method": {"name": "r²SCAN, with Bader's analysis of the density", "program": "our DFT code", "known_error": "In our tests on over 100 crystals, our DFT code's and VASP's mean charges of an element differed by 0.01 e in the median, and by about 0.3 e at most, in perchlorates, where our DFT code's match a calculation with all the electrons."}, "notes": ["A Bader charge is not an oxidation state: in a salt it's usually smaller, and in an alloy it also counts how the atoms share the space.", "Our own script averages the atoms' charges, and gives any maximum of the density on a bond between two like atoms of a non-metal or metalloid to those atoms.", "The values leave out spin–orbit coupling.", "The remaining notes are on the crystal's structure and ground state.", "Few compounds of Pa have been made, so a missing competing phase is likelier than usual.", "Where empty 5f levels set the gap, that in r²SCAN can be far narrower than a hybrid functional's, and we haven't tested it against measurement.", "With spin–orbit coupling a gap in r²SCAN is usually too narrow, so it needn't be nearer the real one than the gap without."], "structure": {"cell": {"a": 7.581, "b": 11.611, "c": 12.045, "beta": 106.8}, "sites": [["Rb", "4e", 0, 0.0792, 0.25], ["Rb", "8f", 0.129, 0.1277, 0.5519], ["Rb", "8f", 0.1498, 0.3815, 0.0825], ["Pa", "4e", 0, 0.6517, 0.25], ["O", "4e", 0, 0.8354, 0.25], ["O", "8f", 0.1422, 0.3598, 0.621], ["O", "8f", 0.2499, 0.105, 0.1183]], "relaxed_in": "r²SCAN", "starting_structure": "a guess, made by putting other elements into another crystal's structure, and relaxing or resizing it with learned potentials"}, "values": {"mean_charges_e": {"Rb": 0.81, "Pa": 2.77, "O": -1.37}, "mean_basin_volumes_Å3": {"Rb": 26.8, "Pa": 19.2, "O": 18.9}}, "ground_state": {"method": "r²SCAN", "program": "our DFT code", "energy_above_hull_meV_per_atom": 0, "magnetic_order": "none"}, "notes_on_the_results": {"notes": ["The basins leave out 3% of the cell, where the density is under 0.001 electrons per bohr³."]}, "run_times": {"this_property": ["Our DFT code, r²SCAN single point with Bader charges (22 atoms, 75 k-points): 10 s on 16 vCPUs (Intel Xeon)."]}}